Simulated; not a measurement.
{"formula": "Ta12O29(AsO4)", "space_group": "C2", "property": "Bader charges", "method": {"name": "r²SCAN, with Bader's analysis of the density", "program": "our DFT code", "known_error": "In our tests on over 100 crystals, our DFT code's and VASP's mean charges of an element differed by 0.01 e in the median, and by about 0.3 e at most, in perchlorates, where our DFT code's match a calculation with all the electrons."}, "notes": ["Sites are numbered by element in the order of the structure's list, and are given only where an element's atoms differ by 0.05 e or more.", "A Bader charge is not an oxidation state: in a salt it's usually smaller, and in an alloy it also counts how the atoms share the space.", "Our own script averages the atoms' charges, and gives any maximum of the density on a bond between two like atoms of a non-metal or metalloid to those atoms.", "Electrons between the atoms, as in an electride, count as an atom's unless the density has a maximum there.", "The values leave out spin–orbit coupling.", "The remaining notes are on the crystal's structure and ground state.", "Without a U, r²SCAN can turn an insulating oxide or halide with moments into a metal.", "r²SCAN can give a metal moments that are too large, or that the real one lacks, and can choose the wrong order."], "caution": "The crystal's structure or ground state is in some doubt; see the notes after the results.", "values": {"mean_charges_e": {"Ta": 3.07, "As": 2.92, "O": -1.2}, "charges_of_unlike_sites_e": {"Ta1": 3.05, "Ta2": 3.13, "Ta3": 3.05, "Ta4": 3.05, "Ta5": 3.06, "Ta6": 3.06, "O1": -1.03, "O2": -1.17, "O3": -1.23, "O4": -1.16, "O5": -1.27, "O6": -1.23, "O7": -1.14, "O8": -1.27, "O9": -1.18, "O10": -1.28, "O11": -1.16, "O12": -1.17, "O13": -1.17, "O14": -1.19, "O15": -1.18, "O16": -1.27, "O17": -1.28}, "mean_basin_volumes_Å3": {"Ta": 9.3, "As": 7.3, "O": 15.0}}, "structure": {"cell": {"a": 22.205, "b": 3.842, "c": 17.675, "beta": 123.46}, "sites": [["Ta", "4c", 0.0401, 0.0031, 0.2899], ["Ta", "4c", 0.0844, 0.0053, 0.6238], ["Ta", "4c", 0.1271, 0.0065, 0.9565], ["Ta", "4c", 0.1261, 0.5083, 0.2212], ["Ta", "4c", 0.2072, 1, 0.5346], ["Ta", "4c", 0.2504, 0.0114, 0.8685], ["As", "2a", 0, 0.2583, 0], ["O", "2b", 0, 0.0055, 0.5], ["O", "4c", 0.0228, 0.0044, 0.6733], ["O", "4c", 0.0324, 0.4927, 0.0953], ["O", "4c", 0.0464, 0.0038, 0.8424], ["O", "4c", 0.052, 0.5026, 0.2712], ["O", "4c", 0.0696, 0.0223, 0.0144], ["O", "4c", 0.083, 0.5052, 0.6216], ["O", "4c", 0.1061, 1.0013, 0.2293], ["O", "4c", 0.1251, 0.9995, 0.4074], ["O", "4c", 0.1487, 0.5136, 0.9916], ["O", "4c", 0.1491, 0.0034, 0.5784], ["O", "4c", 0.1722, 0.0073, 0.7505], ["O", "4c", 0.1815, 0.5126, 0.174], ["O", "4c", 0.194, 0.0189, 0.9199], ["O", "4c", 0.2044, 0.495, 0.3446], ["O", "4c", 0.223, 0.4991, 0.5211], ["O", "4c", 0.2251, 0.0127, 0.1014]], "relaxed_in": "r²SCAN", "starting_structure": "a guess, made by putting other elements into another crystal's structure, and relaxing or resizing it with learned potentials"}, "ground_state": {"method": "r²SCAN", "program": "our DFT code", "energy_above_hull_meV_per_atom": 25, "magnetic_order": "ferromagnetic", "kind_of_order_is_decided_in_this_method": false}, "notes_on_the_results": {"notes": ["The basins leave out 2% of the cell, where the density is under 0.001 electrons per bohr³.", "The remaining notes are on the crystal's structure and ground state.", "The magnetic order is undecided, since the lowest states are too close to rank with confidence.", "The ground state's Fermi level lies about 0.4 eV below a gap of about 2.8 eV, with 1 hole between them for every 46 atoms. A functional without exact exchange, or a high symmetry, can spread out a carrier that the real crystal traps."]}, "run_times": {"this_property": ["Our DFT code, r²SCAN single point with Bader charges (46 atoms, 300 k-points, spin-polarised): 15 min on 16 vCPUs (Intel Xeon)."]}}